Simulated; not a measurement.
{"material": "R-3m Y₂C(10-14) on Pnma SrY₂O₄(001)", "family": "metals on semiconductors and insulators", "design": {"substrate": "SrY2O4", "film": "Y2C", "fit": 1}, "method": "One abrupt interface between two stoichiometric slabs in vacuum, at 0 K, with the film strained to the substrate. Indices are on the axes of each space group's standard setting. Each crystal was relaxed beforehand in r²SCAN+rVV10 in VASP. The learned potential PET-MAD ranked its faces and endings, and with D3 chose the arrangement, and but for magnetic metals and some other magnets set the film's thinning and inner displacements and each slab's far face, which DFT holds as they are. r²SCAN+rVV10 in our DFT code (PAW, 480 eV, dipole correction) relaxed up to 6 Å on each side of the interface, and the same atoms of each slab alone, for up to three pairs of endings. The values are those of the pair with the highest work of separation less the cost of its two cuts, which is the potential's less what the bare slabs gain in DFT. Band edges are those of the unstrained bulk crystals in HSE06, plus any spin–orbit shift from r²SCAN in VASP, lined up by the atoms' potentials in each slab's middle, and followed to the interface along any field there.", "check_against_measurements": {"summary": "The barriers were compared with published measurements on 249 pairs, whatever face was measured and with a pair's two barriers related by its measured gap, and were 0.45 eV off for electrons and 0.53 for holes (root mean square), with the largest misses on wide gaps. Their differences between two substrates under one metal beat predicting none, though for electrons only narrowly without the gaps of over 5 eV, but those between two metals on one substrate didn't: they were 0.44 eV off against 0.38, though 70% of those measured at 0.2 eV or more had the right sign. The works were compared with those of 62 pairs, mostly from liquid drops on ceramics or glass and then raised by 28% (the median by which the solid metals' calculated surface energies exceed their liquids' measured surface tensions), and were 0.76 J/m² too high on average, most of all on nitrides, SiC and diamond, and their differences were worse than predicting none (1.04 against 0.54 J/m²). The dipole is unchecked. Where two metals' barriers were calculated to differ by 0.65 eV or more, the measured difference was typically a third of that, so a ranking of metals is the calculation's, and may not hold in real contacts. The 25 electron barriers that were calculated at 0.6 eV or less, with 1.5 eV or more for holes, were 0.5 eV too low on average. About a fifth of the library was added after this comparison: most of its magnets, ordered alloys and semimetals, every crystal of over 24 atoms, and those with Pr, Nd or a noble gas. Eleven electron barriers with those metals, seven of them Cr's, were then 0.77 eV off, or 0.43 without Cr on BN, which was 2.2 eV too low. Three more were stopped unfinished.", "properties": {"electron barrier": {"bar": "missed, with an error in a change of substrate of 0.63 eV, against a bar of 0.40 and 1.31 for predicting no change", "least_change_taken_as_resolved": "0.65 eV"}, "hole barrier": {"bar": "missed, with an error in a change of substrate of 0.80 eV, against a bar of 0.40 and 1.71 for predicting no change", "least_change_taken_as_resolved": "0.8 eV"}}, "failed": {"a barrier's change between two metals on one substrate": "an error of 0.44 eV, against a bar of 0.40 and 0.38 for predicting no change", "work of separation": "an error in a change of 1.04 J/m², against a bar of 0.45 and 0.54 for predicting no change"}}, "known_limit": "Against measurements of liquid metals on crystals with a gap, this method's works of separation did worse than predicting no change. They are those of ideal, clean faces, and can be many times the measured ones, above all on diamond, SiC and nitrides.", "warnings": ["Only those faces of SrY₂O₄ that have small cells were tried, so it may have one of lower energy.", "Nothing tests how far the two crystals would react in time, or whether this interface could be grown. Other faces, endings or oxygen contents can give very different values."], "caution": "Some of these results are doubtful; see the notes after them.", "substrate": {"formula": "SrY2O4", "space_group": "Pnma", "lattice_lengths_A": [10.03, 3.404, 11.889], "face": "(001)", "cells_in_the_ending": 1, "outer_planes_before_relaxing": "O, O at 0.5 Å, Sr at 0.8 Å, Y₂ at 1.3 Å", "on_the_relaxed_bare_face": "each element's outermost atom lies at a depth of 0.0 Å for O, 0.8 Å for Sr and 0.9 Å for Y", "hse06_gap_eV": 5.3, "r2scan_rvv10_gap_without_spin_orbit_coupling_eV": 4.25, "spin_orbit_coupling_included": true, "bare_ionisation_energy_eV": 6.36, "bare_electron_affinity_eV": 1.06}, "film": {"formula": "Y2C", "space_group": "R-3m", "lattice_lengths_A": [3.61, 3.61, 18.305], "face": "(10-14)", "cells_in_the_ending": 1, "outer_planes_before_relaxing": "Y₂C, Y₂C at 2.7 Å", "on_the_relaxed_bare_face": "each element's outermost atom lies at a depth of 0.0 Å for Y and 0.3 Å for C", "note": "The lattice lengths are the unstrained crystal's, and the bare levels the strained film's.", "bare_work_function_eV": 2.9}, "fit": "4 cells of Y₂C(10-14) on 3 of SrY₂O₄(001), with [04-4-1] along [100], in 102.4 Å² and 228 atoms; the film is strained by −0.6% and −3.5% in the plane and +1.9% along its normal", "values": {"electron_barrier_eV": 0.73, "hole_barrier_eV": 4.57, "work_of_separation_J_per_m2": 1.08, "shortest_distance_across_A": 2.17, "interface_dipole_eV": 1.11}, "standard_errors": {}, "definitions": {"electron_barrier_eV": "The substrate's conduction edge less the Fermi level.", "hole_barrier_eV": "The Fermi level less the substrate's valence edge.", "work_of_separation_J_per_m2": "The energy to part the interface into two relaxed slabs, with the film still strained.", "shortest_distance_across_A": "The shortest distance between an atom of the substrate and one of the film.", "interface_dipole_eV": "How far joining raises the film's levels against the substrate's, from where a common vacuum level puts them."}, "search": ["the learned potential PET-MAD, with D3's dispersion, relaxed 32 placings, and has a work of separation of 1.36 J/m² for this one", "SrY₂O₄ ends, before relaxing and in one cell of its face, in O, O at 0.5 Å, Sr at 0.8 Å, Y₂ at 1.3 Å", "Y₂C ends, before relaxing and in one cell of its face, in Y₂C, Y₂C at 2.7 Å"], "other_endings": [], "bonding": "shortest distance across 2.17 Å (Y–O, the film's atom first); contacts within 1.17 times their covalent radii and 0.7 Å of both atoms' shortest: Y–O 5.9 per nm² at 2.17–2.91 Å, C–Sr 1.0 per nm² at 2.97 Å, C–Y 1.0 per nm² at 3.08 Å, Y–Sr 2.9 per nm² at 3.36–3.81 Å, Y–Y 2.0 per nm² at 3.55–3.70 Å", "structure": {"cell_A": [[0.0, 10.03, 0.0], [-10.211, 0.0, 0.0], [0.0, 0.0, 50.4]], "symbols": "O O Sr Y Y O O O O Y Y Sr O O O O Sr Y Y O O O O Y Y Sr O O O O Sr Y Y O O O O Y Y Sr O O O O Sr Y Y O O O O Y Y Sr O O O O Sr Y Y O O O O Y Y Sr O O O O Sr Y Y O O O O Y Y Sr O O O O Sr Y Y O O O O Y Y Sr O O O O Sr Y Y O O O O Y Y Sr O O O O Sr Y Y O O O O Y Y Sr O O O O Sr Y Y O O O O Y Y Sr O O O O Sr Y Y O O O O Y Y Sr O O O O Sr Y Y O O O O Y Y Sr O O Y C Y Y C Y Y C Y Y C Y Y C Y Y C Y Y C Y Y C Y Y C Y Y C Y Y C Y Y C Y Y C Y Y C Y Y C Y Y C Y Y C Y Y C Y Y C Y Y C Y", "substrate_atoms": 168, "positions_from_the_learned_potential_A": [[-5.96, 9.71, 7.47], [-4.25, 2.81, 8.05], [-5.96, 7.52, 8.22], [-5.96, 3.99, 8.6], [-4.25, 0.62, 8.39], [-4.26, 5.67, 8.7], [-4.26, 8.54, 9.72], [-5.96, 1.19, 10.09], [-5.96, 4.26, 10.75], [-5.96, 9.24, 11.16], [-4.26, 5.8, 11.15], [-4.26, 2.4, 11.54], [-5.96, 7.08, 11.95], [-4.25, 9.88, 12.39], [-4.25, 4.87, 13.19], [-5.96, 2.12, 13.68], [-4.25, 7.5, 13.98], [-4.25, 0.78, 14.43], [-5.96, 4.24, 14.45], [-5.96, 9.28, 14.84], [-5.96, 6.28, 15.53], [-4.25, 3.75, 16.0], [-4.25, 0.75, 16.69], [-4.25, 5.79, 17.08], [-5.96, 9.25, 17.09], [-5.96, 2.53, 17.55], [-4.25, 7.91, 17.85], [-5.96, 5.16, 18.34], [-5.96, 0.15, 19.13], [-4.25, 2.89, 19.62], [-5.96, 7.55, 19.92], [-5.96, 4.24, 20.38], [-4.25, 0.77, 20.39], [-4.25, 5.77, 20.79], [-4.25, 8.76, 21.48], [-5.96, 1.27, 21.94], [-5.96, 4.26, 22.63], [-5.96, 9.26, 23.02], [-4.25, 5.79, 23.04], [-4.25, 2.48, 23.49], [-5.96, 7.14, 23.8], [-4.25, 9.88, 24.28], [-4.27, 4.91, 25.15], [-5.95, 2.12, 25.63], [-4.25, 7.44, 25.84], [-4.25, 0.72, 26.32], [-5.96, 4.22, 26.37], [-5.97, 9.22, 26.64], [-5.96, 6.46, 27.62], [-4.29, 3.65, 27.9], [-4.28, 0.45, 28.62], [-4.29, 5.57, 29.19], [-5.9, 8.85, 28.77], [-6.01, 2.43, 29.37], [-4.26, 7.72, 29.85], [-6.2, 4.85, 30.1], [-2.55, 9.71, 7.47], [-0.85, 2.81, 8.05], [-2.55, 7.52, 8.22], [-2.55, 3.99, 8.6], [-0.85, 0.62, 8.39], [-0.86, 5.67, 8.7], [-0.85, 8.54, 9.72], [-2.55, 1.19, 10.09], [-2.55, 4.26, 10.75], [-2.55, 9.24, 11.16], [-0.85, 5.8, 11.15], [-0.85, 2.4, 11.54], [-2.55, 7.08, 11.95], [-0.85, 9.88, 12.39], [-0.85, 4.87, 13.19], [-2.55, 2.12, 13.68], [-0.85, 7.5, 13.98], [-0.85, 0.78, 14.43], [-2.55, 4.24, 14.45], [-2.55, 9.28, 14.84], [-2.55, 6.28, 15.53], [-0.85, 3.75, 16.0], [-0.85, 0.75, 16.69], [-0.85, 5.79, 17.08], [-2.55, 9.25, 17.09], [-2.55, 2.53, 17.55], [-0.85, 7.91, 17.85], [-2.55, 5.16, 18.34], [-2.55, 0.15, 19.13], [-0.85, 2.89, 19.62], [-2.55, 7.55, 19.92], [-2.55, 4.24, 20.38], [-0.85, 0.77, 20.39], [-0.85, 5.77, 20.79], [-0.85, 8.76, 21.48], [-2.55, 1.27, 21.94], [-2.55, 4.26, 22.63], [-2.55, 9.26, 23.02], [-0.85, 5.79, 23.04], [-0.85, 2.48, 23.49], [-2.55, 7.14, 23.8], [-0.85, 9.88, 24.28], [-0.9, 4.9, 25.11], [-2.56, 2.11, 25.63], [-0.84, 7.5, 25.83], [-0.84, 0.76, 26.32], [-2.57, 4.22, 26.35], [-2.53, 9.21, 26.71], [-2.62, 6.35, 27.55], [-0.79, 3.67, 27.8], [-0.88, 0.66, 28.63], [-0.85, 5.75, 28.85], [-2.55, 8.87, 28.88], [-2.53, 2.35, 29.29], [-0.68, 7.86, 29.58], [-2.39, 4.7, 29.98], [-9.36, 9.71, 7.47], [-7.66, 2.81, 8.05], [-9.36, 7.52, 8.22], [-9.36, 3.99, 8.6], [-7.66, 0.62, 8.39], [-7.66, 5.67, 8.7], [-7.66, 8.54, 9.72], [-9.36, 1.19, 10.09], [-9.36, 4.26, 10.75], [-9.36, 9.24, 11.16], [-7.66, 5.8, 11.15], [-7.66, 2.4, 11.54], [-9.36, 7.08, 11.95], [-7.66, 9.88, 12.39], [-7.66, 4.87, 13.19], [-9.36, 2.12, 13.68], [-7.66, 7.5, 13.98], [-7.66, 0.78, 14.43], [-9.36, 4.24, 14.45], [-9.36, 9.28, 14.84], [-9.36, 6.28, 15.53], [-7.66, 3.75, 16.0], [-7.66, 0.75, 16.69], [-7.66, 5.79, 17.08], [-9.36, 9.25, 17.09], [-9.36, 2.53, 17.55], [-7.66, 7.91, 17.85], [-9.36, 5.16, 18.34], [-9.36, 0.15, 19.13], [-7.66, 2.89, 19.62], [-9.36, 7.55, 19.92], [-9.36, 4.24, 20.38], [-7.66, 0.77, 20.39], [-7.66, 5.77, 20.79], [-7.66, 8.76, 21.48], [-9.36, 1.27, 21.94], [-9.36, 4.26, 22.63], [-9.36, 9.26, 23.02], [-7.66, 5.79, 23.04], [-7.66, 2.48, 23.49], [-9.36, 7.14, 23.8], [-7.66, 9.88, 24.28], [-7.61, 4.9, 25.1], [-9.35, 2.09, 25.57], [-7.67, 7.49, 25.81], [-7.65, 0.75, 26.31], [-9.36, 4.24, 26.23], [-9.34, 9.28, 26.78], [-9.35, 6.24, 27.36], [-7.71, 3.74, 27.85], [-7.56, 0.66, 28.69], [-7.72, 5.86, 28.96], [-9.36, 9.32, 29.02], [-9.34, 2.69, 29.26], [-7.7, 8.02, 29.9], [-9.42, 5.29, 30.31], [-8.94, 1.76, 42.93], [-1.48, 6.94, 42.64], [-1.56, 4.47, 42.63], [-3.97, 4.38, 40.24], [-1.5, 4.43, 40.18], [-9.25, 4.48, 40.05], [-1.5, 4.44, 37.69], [-9.25, 4.5, 37.55], [-9.34, 2.04, 37.41], [-1.61, 2.01, 35.09], [-9.34, 2.03, 34.94], [-6.93, 2.13, 34.79], [-9.42, 2.07, 32.58], [-4.31, 4.67, 32.56], [-2.02, 4.74, 32.09], [-6.39, 4.27, 42.93], [-9.14, 9.45, 42.64], [-9.22, 6.98, 42.63], [-1.41, 6.88, 40.24], [-9.16, 6.93, 40.18], [-6.7, 6.99, 40.05], [-9.16, 6.95, 37.69], [-6.7, 7.0, 37.55], [-6.79, 4.55, 37.41], [-9.26, 4.54, 35.06], [-6.83, 4.59, 34.95], [-4.37, 4.71, 34.88], [-6.68, 4.58, 32.26], [-1.78, 7.14, 32.48], [-9.74, 7.22, 31.68], [-3.84, 6.78, 42.93], [-6.59, 1.92, 42.64], [-6.67, 9.49, 42.63], [-9.07, 9.39, 40.24], [-6.61, 9.44, 40.18], [-4.14, 9.5, 40.05], [-6.61, 9.46, 37.69], [-4.14, 9.51, 37.55], [-4.23, 7.06, 37.41], [-6.72, 7.04, 35.02], [-4.26, 7.14, 34.97], [-1.78, 7.14, 34.82], [-4.15, 7.17, 32.35], [-9.49, 9.72, 32.22], [-7.21, 9.75, 31.91], [-1.29, 9.29, 42.93], [-4.04, 4.43, 42.64], [-4.11, 1.96, 42.63], [-6.52, 1.87, 40.24], [-4.06, 1.92, 40.18], [-1.59, 1.97, 40.05], [-4.06, 1.94, 37.69], [-1.59, 1.99, 37.55], [-1.68, 9.57, 37.41], [-4.18, 9.55, 35.07], [-1.67, 9.6, 34.92], [-9.43, 9.57, 34.74], [-1.67, 9.61, 32.49], [-6.9, 2.12, 32.22], [-4.47, 2.23, 32.61]], "relaxed_positions_A": [[-5.96, 9.71, 7.47], [-4.25, 2.81, 8.05], [-5.96, 7.52, 8.22], [-5.96, 3.99, 8.6], [-4.25, 0.62, 8.39], [-4.26, 5.67, 8.7], [-4.26, 8.54, 9.72], [-5.96, 1.19, 10.09], [-5.96, 4.26, 10.75], [-5.96, 9.24, 11.16], [-4.26, 5.8, 11.15], [-4.26, 2.4, 11.54], [-5.96, 7.08, 11.95], [-4.25, 9.88, 12.39], [-4.25, 4.87, 13.19], [-5.96, 2.12, 13.68], [-4.25, 7.5, 13.98], [-4.25, 0.78, 14.43], [-5.96, 4.24, 14.45], [-5.96, 9.28, 14.84], [-5.96, 6.28, 15.53], [-4.25, 3.75, 16.0], [-4.25, 0.75, 16.69], [-4.25, 5.79, 17.08], [-5.96, 9.25, 17.09], [-5.96, 2.53, 17.55], [-4.25, 7.91, 17.85], [-5.96, 5.16, 18.34], [-5.96, 0.15, 19.13], [-4.25, 2.89, 19.62], [-5.96, 7.55, 19.92], [-5.96, 4.24, 20.38], [-4.25, 0.77, 20.39], [-4.25, 5.77, 20.79], [-4.25, 8.76, 21.48], [-5.96, 1.27, 21.94], [-5.96, 4.26, 22.63], [-5.96, 9.26, 23.02], [-4.25, 5.79, 23.04], [-4.25, 2.48, 23.49], [-5.96, 7.14, 23.8], [-4.25, 9.88, 24.28], [-4.28, 4.87, 25.09], [-5.96, 2.11, 25.59], [-4.26, 7.44, 25.89], [-4.26, 0.75, 26.32], [-5.97, 4.23, 26.36], [-5.98, 9.23, 26.7], [-5.97, 6.3, 27.48], [-4.29, 3.67, 27.86], [-4.26, 0.58, 28.56], [-4.3, 5.58, 29.13], [-5.89, 9.01, 28.88], [-6.03, 2.47, 29.42], [-4.24, 7.74, 29.66], [-6.19, 4.89, 30.09], [-2.55, 9.71, 7.47], [-0.85, 2.81, 8.05], [-2.55, 7.52, 8.22], [-2.55, 3.99, 8.6], [-0.85, 0.62, 8.39], [-0.86, 5.67, 8.7], [-0.85, 8.54, 9.72], [-2.55, 1.19, 10.09], [-2.55, 4.26, 10.75], [-2.55, 9.24, 11.16], [-0.85, 5.8, 11.15], [-0.85, 2.4, 11.54], [-2.55, 7.08, 11.95], [-0.85, 9.88, 12.39], [-0.85, 4.87, 13.19], [-2.55, 2.12, 13.68], [-0.85, 7.5, 13.98], [-0.85, 0.78, 14.43], [-2.55, 4.24, 14.45], [-2.55, 9.28, 14.84], [-2.55, 6.28, 15.53], [-0.85, 3.75, 16.0], [-0.85, 0.75, 16.69], [-0.85, 5.79, 17.08], [-2.55, 9.25, 17.09], [-2.55, 2.53, 17.55], [-0.85, 7.91, 17.85], [-2.55, 5.16, 18.34], [-2.55, 0.15, 19.13], [-0.85, 2.89, 19.62], [-2.55, 7.55, 19.92], [-2.55, 4.24, 20.38], [-0.85, 0.77, 20.39], [-0.85, 5.77, 20.79], [-0.85, 8.76, 21.48], [-2.55, 1.27, 21.94], [-2.55, 4.26, 22.63], [-2.55, 9.26, 23.02], [-0.85, 5.79, 23.04], [-0.85, 2.48, 23.49], [-2.55, 7.14, 23.8], [-0.85, 9.88, 24.28], [-0.89, 4.85, 25.04], [-2.56, 2.1, 25.6], [-0.84, 7.52, 25.86], [-0.84, 0.77, 26.34], [-2.57, 4.24, 26.32], [-2.53, 9.23, 26.75], [-2.59, 6.27, 27.4], [-0.79, 3.71, 27.77], [-0.87, 0.76, 28.63], [-0.86, 5.82, 28.82], [-2.57, 9.03, 28.95], [-2.55, 2.43, 29.25], [-0.71, 7.93, 29.48], [-2.4, 4.78, 29.94], [-9.36, 9.71, 7.47], [-7.66, 2.81, 8.05], [-9.36, 7.52, 8.22], [-9.36, 3.99, 8.6], [-7.66, 0.62, 8.39], [-7.66, 5.67, 8.7], [-7.66, 8.54, 9.72], [-9.36, 1.19, 10.09], [-9.36, 4.26, 10.75], [-9.36, 9.24, 11.16], [-7.66, 5.8, 11.15], [-7.66, 2.4, 11.54], [-9.36, 7.08, 11.95], [-7.66, 9.88, 12.39], [-7.66, 4.87, 13.19], [-9.36, 2.12, 13.68], [-7.66, 7.5, 13.98], [-7.66, 0.78, 14.43], [-9.36, 4.24, 14.45], [-9.36, 9.28, 14.84], [-9.36, 6.28, 15.53], [-7.66, 3.75, 16.0], [-7.66, 0.75, 16.69], [-7.66, 5.79, 17.08], [-9.36, 9.25, 17.09], [-9.36, 2.53, 17.55], [-7.66, 7.91, 17.85], [-9.36, 5.16, 18.34], [-9.36, 0.15, 19.13], [-7.66, 2.89, 19.62], [-9.36, 7.55, 19.92], [-9.36, 4.24, 20.38], [-7.66, 0.77, 20.39], [-7.66, 5.77, 20.79], [-7.66, 8.76, 21.48], [-9.36, 1.27, 21.94], [-9.36, 4.26, 22.63], [-9.36, 9.26, 23.02], [-7.66, 5.79, 23.04], [-7.66, 2.48, 23.49], [-9.36, 7.14, 23.8], [-7.66, 9.88, 24.28], [-7.62, 4.86, 25.05], [-9.35, 2.09, 25.53], [-7.67, 7.5, 25.85], [-7.66, 0.77, 26.34], [-9.36, 4.24, 26.24], [-9.34, 9.31, 26.8], [-9.36, 6.24, 27.3], [-7.73, 3.75, 27.84], [-7.59, 0.75, 28.66], [-7.72, 5.87, 28.94], [-9.35, 9.4, 29.1], [-9.39, 2.74, 29.32], [-7.71, 8.01, 29.7], [-9.45, 5.35, 30.27], [-8.93, 1.83, 42.97], [-1.47, 7.0, 42.67], [-1.55, 4.54, 42.66], [-3.95, 4.44, 40.27], [-1.49, 4.49, 40.21], [-9.24, 4.55, 40.09], [-1.49, 4.51, 37.72], [-9.24, 4.56, 37.59], [-9.33, 2.11, 37.45], [-1.57, 2.07, 35.13], [-9.3, 2.07, 34.95], [-6.87, 2.19, 34.84], [-9.34, 2.11, 32.62], [-4.25, 4.63, 32.52], [-1.97, 4.77, 32.07], [-6.38, 4.34, 42.97], [-9.13, 9.51, 42.67], [-9.21, 7.04, 42.66], [-1.4, 6.95, 40.27], [-9.15, 7.0, 40.21], [-6.68, 7.05, 40.09], [-9.15, 7.02, 37.72], [-6.68, 7.07, 37.59], [-6.77, 4.62, 37.45], [-9.22, 4.61, 35.11], [-6.79, 4.62, 34.97], [-4.33, 4.74, 34.87], [-6.63, 4.62, 32.29], [-1.75, 7.19, 32.45], [-9.7, 7.24, 31.68], [-3.83, 6.84, 42.97], [-6.58, 1.99, 42.67], [-6.65, 9.55, 42.66], [-9.06, 9.46, 40.27], [-6.6, 9.51, 40.21], [-4.13, 9.56, 40.09], [-6.6, 9.52, 37.72], [-4.13, 9.58, 37.59], [-4.22, 7.12, 37.45], [-6.69, 7.08, 35.06], [-4.23, 7.18, 34.93], [-1.77, 7.17, 34.81], [-4.14, 7.18, 32.36], [-9.45, 9.74, 32.15], [-7.09, 9.77, 32.14], [-1.27, 9.35, 42.97], [-4.02, 4.5, 42.67], [-4.1, 2.03, 42.66], [-6.51, 1.93, 40.27], [-4.04, 1.98, 40.21], [-1.58, 2.04, 40.09], [-4.04, 2.0, 37.72], [-1.58, 2.05, 37.59], [-1.67, 9.63, 37.45], [-4.16, 9.58, 35.12], [-1.64, 9.66, 34.91], [-9.42, 9.62, 34.76], [-1.65, 9.65, 32.49], [-6.85, 2.18, 32.26], [-4.4, 2.19, 32.57]], "largest_force_eV_per_A": 0.041}, "notes_on_the_results": {"warnings": ["The slab of SrY₂O₄ carries a field, by which its levels are put 0.25 eV lower at the interface than in its middle. The values are less sure for that."]}, "run_times": ["structure search with the learned potential PET-MAD and D3 (228 atoms): 255 s on 16 vCPUs (AMD EPYC).", "r²SCAN+rVV10 potentials and edges of a bulk crystal in our DFT code (28 atoms): 9 s on 16 vCPUs (AMD EPYC).", "HSE06 band edges of a bulk crystal in our DFT code (28 atoms): 7 s on 60 vCPUs (AMD EPYC).", "r²SCAN+rVV10 relaxation of a slab in our DFT code, 2 runs (168 to 228 atoms): 150 to 932 s each on 16 vCPUs (AMD EPYC).", "r²SCAN+rVV10 single point of a slab in our DFT code (228 atoms): 389 s on 60 vCPUs (Intel Xeon).", "r²SCAN+rVV10 single point of a slab in our DFT code (168 atoms): 444 s on 16 vCPUs (AMD EPYC).", "r²SCAN+rVV10 relaxation of a slab in our DFT code (60 atoms): 81 s on 16 vCPUs (AMD EPYC).", "r²SCAN+rVV10 single point of a slab in our DFT code (60 atoms): 89 s on 16 vCPUs (AMD EPYC)."]}